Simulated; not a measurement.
{"property": "nucleation of a metal on a surface: a small cluster, flat against heaped", "metal": "Pd", "atoms": 2, "substrate": "α-cristobalite SiO₂(101) with 2.4 OSiMe₃ and 2.4 OH per nm²", "series": ["Pd clusters on α-cristobalite SiO₂(101) with 2.4 OSiMe₃ and 2.4 OH per nm², by the number of atoms", "Clusters of 2 atoms on α-cristobalite SiO₂(101) with 2.4 OSiMe₃ and 2.4 OH per nm², by the metal", "Clusters of 2 Pd atoms, by the substrate"], "slab": "The slab was cut from the bulk crystal, with two sheets of tetrahedra. Its lowest layers are held at the bulk's places, and their cut bonds are capped with H. Its top was annealed with the learned potential PET-MAD-S 1.6, and r²SCAN+rVV10 then chose among several forms. SiMe₃ took the place of H in half of the silanols. Its cell has 160 atoms. The groups are crowded, and this is one of several ways to place them.", "method": "Plane-wave PAW DFT, with a dipole correction, a 2×2 k-mesh and 0.03 eV of Gaussian smearing, from which the energies are extrapolated to none. r²SCAN+rVV10 (cutoff 570 eV) chose the structures. PBEsol (510 eV) and rev-vdW-DF2 (510 eV) relaxed those again wherever they give a value, with no wider search. All are on r²SCAN+rVV10's lattice. HSE06+D3(BJ) (510 eV) gives single points on r²SCAN+rVV10's structures. In the DFT code each final energy had a search for lower electronic states with collinear spins, which doesn't try every magnetic order. There is no spin–orbit, zero-point or thermal term, and no vibrations were calculated. The free atom is in each method's lowest state, which needn't be the real atom's.", "search": "The learned potentials PET-MAD-S v1.6.0 and PET-OMat-S v1.0.0 (with D3) and a third one relaxed 350 random, grown and altered starts, and any that split or came within 4.3 Å of its periodic image was dropped. r²SCAN+rVV10 at 450 eV on a 1×1 k-mesh shifted off Γ began to relax 19 of their low structures, and went on with 8, of which 5 had the full settings. A potential also chose some of the relaxations' steps, but every structure here ends on DFT's own forces (at most 0.06 eV/Å, or 0.08 in the other relaxed methods).", "definitions": "A cluster is heaped if an atom sits on top of others, or stands over 1.2 Å above one and clearly further from the slab, so an upright one counts. Any other is called flat, and can be tilted, puckered or even three-dimensional. Either may be a saddle. One under which a bond of the slab has parted counts apart, as reacted. Reactions, alloying and defects weren't searched for. But for their difference, the energies are of the lower of flat and heaped, and a positive binding is a gain.", "known_errors": "This method missed our own marks against measurements. In r²SCAN+rVV10, dimers' binding on metals had a median error of 47% (0.09 eV; always guessing the measured median gives 34%), too strong in 6 of 14, with the right sign in 10 of 11 changes over 0.1 eV. Lone atoms' binding, nearly all on metals, had a median error of 26% (0.53 eV; always guessing the measured median gives 15%), too strong in 21 of 26, with the right sign in 48 of 62 changes over 0.1 eV. Whether the flat cluster of six is the lower gave the observed wetting in 50 of 59 pairs, and wrongly said 'wets' in 9 and 'does not wet' in 0, while guessing that metals alone are wetted gets 50. No nitride, silica or passivated face was among these. A search of twice the effort from another seed, on 25 random pairs of this sort, ended over 0.1 eV lower for 8 of 129 structures and as much higher for 1 (by at most 1.2 eV, or 11% of that one's binding against free atoms). It found 6 forms that the first hadn't, and missed 3. With a denser mesh (and a metal one layer thicker) or a wider sheet, the binding per atom of 12 clusters of four against free atoms moved by at most 0.09 eV (2%). Heaped less flat moved by at most 0.11 eV (10% of its mean size), but for one case whose new search missed the lowest heap, by 2.0 eV.", "doubts": ["Bulk Pd is magnetic in r²SCAN+rVV10, which the real metal isn't.", "Some of these results are doubtful; see the notes after them."], "energies_eV": {"heaped less flat, for the whole cluster (positive if flat is lower)": {"r²SCAN+rVV10": 0.41, "PBEsol": 0.45, "rev-vdW-DF2": 0.39, "HSE06+D3(BJ)": 0.4}, "binding per atom, against lone adatoms": {"r²SCAN+rVV10": 0.14, "PBEsol": 0.12, "rev-vdW-DF2": 0.15, "HSE06+D3(BJ)": 0.12}, "binding of the last atom, against a lone adatom": {"r²SCAN+rVV10": 0.28, "PBEsol": 0.24, "rev-vdW-DF2": 0.31, "HSE06+D3(BJ)": 0.24}, "energy per atom over the bulk metal": {"r²SCAN+rVV10": 2.42, "PBEsol": 2.3, "rev-vdW-DF2": 2.32}, "binding per atom, against free atoms": {"r²SCAN+rVV10": 2.02, "PBEsol": 2.14, "rev-vdW-DF2": 1.7, "HSE06+D3(BJ)": 1.55}}, "agreement_on_the_sign": {"heaped less flat, for the whole cluster (positive if flat is lower)": "all 4 methods agree", "binding per atom, against lone adatoms": "all 4 methods agree"}, "reacted_over_the_lowest_intact_in_r²SCAN+rVV10_eV": -0.21, "structures_in_r²SCAN+rVV10": {"surface_cell_ang": [[12.86, 0.0], [-2.05, 12.69]], "flat": {"shape": "a line", "raised_atoms": 0, "distances_between_neighbours_ang": [2.6], "each_atom's_nearest_in_the_slab_ang": ["H 1.85, H 1.88, C 2.28, C 2.28", "H 1.92, H 2.01, H 2.09, H 2.11, C 2.33"], "heights_over_the_clean_slab's_highest_atom_but_H_ang": [-1.07, -1.28], "largest_move_of_a_slab_atom_but_H_ang": 1.49, "bader_charge_e": -0.05, "atoms'_Hirshfeld_moments_muB": [0.0, 0.0], "moment_of_the_cell_muB": 0.0, "highest_filled_and_lowest_empty_level_on_the_mesh_from_the_vacuum_eV": [-4.2, -1.78], "binding_within_the_cluster_lifted_off_and_frozen_eV": 1.48, "binding_of_that_frozen_cluster_to_the_slab_eV": 2.57, "distance_to_its_periodic_image_ang": 10.7, "atoms_from_its_middle_ang": ["Pd 1.13 -0.64 0.11", "Pd -1.13 0.64 -0.11"], "nearest_slab_atoms_ang": ["H -0.59 -1.30 -0.03", "H 1.88 0.87 -0.72", "H -2.77 1.30 -0.86", "H -0.37 2.05 -1.45", "H -2.99 0.66 0.88", "H 2.23 0.97 1.13", "C -0.35 -2.32 0.51", "C 2.63 1.08 0.10", "H 0.54 -2.86 0.16", "C -3.31 1.40 0.13", "H 3.08 -0.84 -1.60", "H -0.34 -2.21 1.59", "H 3.56 0.51 -0.03", "H -3.15 2.41 0.53", "H 2.89 -2.85 0.28", "H 0.55 3.01 0.46", "H 2.13 -3.12 -1.30", "O 0.03 2.61 -2.17", "H -3.52 -1.48 -0.22"]}, "heaped": {"shape": "a line", "raised_atoms": 1, "distances_between_neighbours_ang": [2.52], "each_atom's_nearest_in_the_slab_ang": ["H 1.91, H 2.05, O 2.24", "H 1.93, H 1.97, H 2.18, C 2.33, C 2.39"], "heights_over_the_clean_slab's_highest_atom_but_H_ang": [-2.6, -0.19], "largest_move_of_a_slab_atom_but_H_ang": 1.96, "bader_charge_e": 0.03, "atoms'_Hirshfeld_moments_muB": [0.0, 0.0], "moment_of_the_cell_muB": 0.0, "highest_filled_and_lowest_empty_level_on_the_mesh_from_the_vacuum_eV": [-3.79, -1.55], "binding_within_the_cluster_lifted_off_and_frozen_eV": 1.55, "binding_of_that_frozen_cluster_to_the_slab_eV": 2.1, "distance_to_its_periodic_image_ang": 12.5, "atoms_from_its_middle_ang": ["Pd -0.25 0.28 -1.20", "Pd 0.25 -0.28 1.20"], "nearest_slab_atoms_ang": ["H 1.06 0.98 0.00", "H -1.33 -1.01 0.30", "H 1.71 -0.18 -1.59", "H 1.60 1.31 1.84", "O -0.42 0.78 -3.38", "C 1.90 1.31 0.77", "H -0.72 -2.44 1.32", "C -1.59 -1.81 1.08", "H -1.99 -1.36 1.99", "H 1.48 -2.64 0.42", "H 2.78 0.70 0.60", "O -1.14 -1.77 -3.04", "O -1.31 2.86 -2.10", "Si -0.34 -0.75 -3.98", "O 2.63 -0.33 -1.98", "H -0.40 3.05 0.22", "Si -1.16 2.21 -3.57"]}, "reacted": {"shape": "a line", "distances_between_neighbours_ang": [2.78], "each_atom's_nearest_in_the_slab_ang": ["H 1.98, C 2.01, H 2.23, Si 2.28", "C 2.05, Si 2.18, H 2.34"], "heights_over_the_clean_slab's_highest_atom_but_H_ang": [-0.55, -0.36], "slab_bonds_parted": {"C–Si": 2}, "largest_move_of_a_slab_atom_but_H_ang": 2.57, "bader_charge_e": -0.71, "atoms'_Hirshfeld_moments_muB": [0.0, 0.0], "moment_of_the_cell_muB": 0.0, "highest_filled_and_lowest_empty_level_on_the_mesh_from_the_vacuum_eV": [-4.8, -2.31], "distance_to_its_periodic_image_ang": 10.6, "atoms_from_its_middle_ang": ["Pd 1.18 0.74 -0.09", "Pd -1.18 -0.74 0.09"], "nearest_slab_atoms_ang": ["H -0.03 1.33 -1.55", "C 2.25 -0.09 1.39", "C -2.20 -2.51 0.01", "Si 0.69 -1.36 -0.86", "H 0.44 2.81 -0.51", "H -2.91 0.82 0.10", "H 2.21 0.71 2.14", "C -0.14 2.43 -1.36", "H -2.00 -2.96 0.98", "H 3.28 -0.22 1.05", "H -3.27 -2.26 -0.08", "H -1.71 1.64 1.14", "H -2.38 -1.50 -2.16", "H 1.89 -1.01 1.84", "H -1.94 -3.22 -0.77", "C -2.53 1.80 0.44", "O 0.78 -1.29 -2.50", "H 0.25 2.92 -2.25"]}}, "states_in_HSE06+D3(BJ)": {"flat": {"moment_of_the_cell_muB": 0.0, "highest_filled_and_lowest_empty_level_on_the_mesh_from_the_vacuum_eV": [-4.81, -1.35]}, "heaped": {"moment_of_the_cell_muB": 0.0, "highest_filled_and_lowest_empty_level_on_the_mesh_from_the_vacuum_eV": [-4.42, -1.11]}, "clean slab": {"band_edges_from_the_vacuum_on_a_2x2_mesh_through_Gamma_eV": [-7.51, -0.78]}, "D3's_part_of_heaped_less_flat_which_can_jump_with_coordination_eV": 0.04}, "lone_adatom": {"binding_against_the_free_atom_eV": {"r²SCAN+rVV10": 1.89, "PBEsol": 2.02, "rev-vdW-DF2": 1.55, "HSE06+D3(BJ)": 1.43}, "in_r²SCAN+rVV10": {"each_atom's_nearest_in_the_slab_ang": ["H 1.88, H 1.91, H 2.03, C 2.31, C 2.32"], "heights_over_the_clean_slab's_highest_atom_but_H_ang": [-1.42], "largest_move_of_a_slab_atom_but_H_ang": 0.6, "bader_charge_e": 0.0, "atoms'_Hirshfeld_moments_muB": [0.0], "moment_of_the_cell_muB": 0.0, "highest_filled_and_lowest_empty_level_on_the_mesh_from_the_vacuum_eV": [-4.72, -1.04]}}, "free_atom's_unpaired_electrons": {"r²SCAN+rVV10": 0.0, "PBEsol": 0.0, "rev-vdW-DF2": 0.0, "HSE06+D3(BJ)": 0.0}, "bulk_metal_cohesive_energy_eV": {"r²SCAN+rVV10": 4.44, "PBEsol": 4.44, "rev-vdW-DF2": 4.02}, "clean_slab_in_r²SCAN+rVV10": {"band_edges_from_the_vacuum_on_a_2x2_mesh_through_Gamma_eV": [-6.86, -0.93]}, "notes_on_the_results": {"doubts": ["Under the lone adatom, a slab atom over 4.5 Å away moved by 0.6 Å, so its energy may include a change of the surface itself.", "The lone adatom lies 1.4 Å below the slab's highest atom but H, and so in the surface or a hollow of it.", "Under the flat cluster, a slab atom over 4.5 Å away moved by 1.4 Å, so its energy may include a change of the surface itself.", "An atom of the flat cluster lies 1.3 Å below the slab's highest atom but H, and so in the surface or a hollow of it.", "Under the heaped cluster, a slab atom over 4.5 Å away moved by 2.0 Å, so its energy may include a change of the surface itself.", "An atom of the heaped cluster lies 2.6 Å below the slab's highest atom but H, and so in the surface or a hollow of it.", "With 1 and 2 Pd a reacted structure lies lower in r²SCAN+rVV10, so the intact ones that the energies use are only metastable."]}, "run_times": ["relaxations with a learned potential, and not DFT, 6 runs (161 to 162 atoms): 1 to 31 s each on one shared H100.", "search for a cluster's structures on the learned potential PET-MAD-S v1.6.0, 2 runs (161 to 162 atoms): 746 to 1,511 s each on 8 vCPUs (AMD EPYC, Intel Xeon).", "search for a cluster's structures on the learned potential PET-OMat-S v1.0.0, 2 runs (161 to 162 atoms): 1,394 to 1,474 s each on 8 vCPUs (AMD EPYC).", "r²SCAN+rVV10 points of a first look at a cluster, in the DFT code, 12 runs (161 to 162 atoms): 13 to 25 s each on one H100.", "r²SCAN+rVV10 points of a first look at a cluster (first steps chosen on PET-MAD-S v1.6.0, corrected to them), in the DFT code, 11 runs (161 to 162 atoms): 23 to 34 s each on one H100.", "r²SCAN+rVV10 points of a first look at a cluster (first steps chosen on PET-OMat-S v1.0.0, corrected to them), in the DFT code, 5 runs (161 to 162 atoms): 19 to 31 s each on one H100.", "r²SCAN+rVV10 points that relax a cluster, in the DFT code, 9 runs (161 to 162 atoms): 12 to 17 s each on one H100.", "r²SCAN+rVV10 points that relax a cluster (first steps chosen on PET-MAD-S v1.6.0, corrected to them), in the DFT code, 4 runs (161 to 162 atoms): 17 to 21 s each on one H100.", "r²SCAN+rVV10 points that relax a cluster, with the search for lower states, in the DFT code, 5 runs (161 to 162 atoms): 23 to 72 s each on one H100.", "r²SCAN+rVV10 points that relax a cluster, with the search for lower states (first steps chosen on PET-MAD-S v1.6.0, corrected to them), in the DFT code, 3 runs (161 to 162 atoms): 29 to 46 s each on one H100.", "PBEsol points that relax a cluster, with the search for lower states, in the DFT code, 3 runs (161 to 162 atoms): 30 to 50 s each on one H100.", "rev-vdW-DF2 points that relax a cluster, with the search for lower states, in the DFT code, 3 runs (161 to 162 atoms): 31 to 55 s each on one H100.", "HSE06+D3(BJ) single point of a cluster on its slab, with the search for lower states, in the DFT code, 3 runs (161 to 162 atoms): 56 to 82 s each on one H100.", "r²SCAN+rVV10 single points of a cluster lifted off its slab, with the search for lower states, in the DFT code, 2 runs (2 atoms): 10 s each on one H100.", "r²SCAN+rVV10 relaxation of a clean slab (160 atoms): 491 s on 16 vCPUs (Intel Xeon).", "test of whether clusters break a slab's bonds, on the learned potential PET-MAD-S v1.6.0 (164 atoms): 481 s on 4 vCPUs (AMD EPYC).", "test of whether clusters break a slab's bonds, on the learned potential PET-OMat-S v1.0.0 (164 atoms): 491 s on 4 vCPUs (AMD EPYC).", "drawing of a cluster's random starts, 14 runs (161 to 166 atoms): 3 to 4 s each on 4 vCPUs (AMD EPYC).", "PBEsol relaxation of a clean slab, 2 runs (160 atoms): 266 to 339 s each on 16 vCPUs (Intel Xeon).", "rev-vdW-DF2 relaxation of a clean slab, 2 runs (160 atoms): 228 to 1,029 s each on 16 vCPUs (AMD EPYC, Intel Xeon).", "r²SCAN+rVV10 single point of a clean slab, with the search for lower states, in the DFT code (160 atoms): 132 s on 16 vCPUs (AMD EPYC).", "r²SCAN+rVV10 states of a free atom in the DFT code (1 atoms): 141 s on 8 vCPUs (AMD EPYC).", "r²SCAN+rVV10 relaxation of a bulk metal in the DFT code (1 atoms): 12 s on 8 vCPUs (AMD EPYC).", "r²SCAN+rVV10 single point of a clean slab, for its band edges, in the DFT code (160 atoms): 9 s on one H200.", "PBEsol single point of a clean slab, with the search for lower states, in the DFT code (160 atoms): 150 s on 16 vCPUs (AMD EPYC).", "PBEsol states of a free atom in the DFT code (1 atoms): 21 s on 8 vCPUs (AMD EPYC).", "PBEsol relaxation of a bulk metal in the DFT code (1 atoms): 9 s on 8 vCPUs (AMD EPYC).", "rev-vdW-DF2 single point of a clean slab, with the search for lower states, in the DFT code (160 atoms): 121 s on 16 vCPUs (AMD EPYC).", "rev-vdW-DF2 states of a free atom in the DFT code (1 atoms): 38 s on 8 vCPUs (AMD EPYC).", "rev-vdW-DF2 relaxation of a bulk metal in the DFT code (1 atoms): 10 s on 8 vCPUs (AMD EPYC).", "HSE06+D3(BJ) single point of a clean slab, with the search for lower states, in the DFT code (160 atoms): 59 s on one H200.", "HSE06+D3(BJ) states of a free atom in the DFT code (1 atoms): 50 s on 8 vCPUs (Intel Xeon).", "HSE06+D3(BJ) single point of a clean slab, for its band edges, in the DFT code (160 atoms): 12 s on one H200."]}